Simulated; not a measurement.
{"reaction": "PtCl2(CO)2 + Al(N(CH3)2)3 → Pt(N(CH3)2)Cl(CO)2 + Al(N(CH3)2)2Cl", "what": "Exchange of ligands in the gas: Cl on Pt changes places with N(CH3)2 on the Al of Al(N(CH3)2)3.", "about": "One reaction of two uncharged molecules in the gas. The first is a precursor for atomic layer or chemical vapour deposition, a fragment of one or the product of its earlier exchanges, and the other a co-reactant, etchant, by-product or radical that it may meet. Such reactions run where doses overlap, and are only analogues of those on a surface. The reaction was listed by rule, so the same pair may react faster in another way, and its molecules may never have been made. Each is taken as a monomer, though some, such as BH3 and many of Al's, dimerise. Formulas show which atoms are joined, and no multiple bonds.", "method": {"program": "PySCF 2.15.1, in Gaussian basis sets with density fitting. Elements beyond Kr have scalar-relativistic core potentials, and lighter ones no relativity.", "search": "The learned potential OrbMol-v2 searched each molecule's shapes, conformers and spins. It sought the path from random guesses with the bonds half made, and by drawing the free molecules together, and followed each saddle down on both sides. Isomers of one complex are taken to interconvert freely.", "structures": "The lowest few forms of each molecule and the lowest path's saddles were relaxed in ωB97X-D3(BJ), in def2-TZVP with def2-SVP on C and H. So were that path's intermediates, and the reactants' complex and the deepest one where the potential binds them by over 34 kJ/mol, in one whole spin. That functional also gave the harmonic vibrations (by finite differences), the dipoles, the Mayer bond orders and the Hirshfeld charges, whose free atoms are spherical, spin-restricted Hartree–Fock ones.", "energies": "Single points on those structures in def2-TZVPD, with no counterpoise correction. ωB97M-V is the main method, and each molecule has the spin that is lowest in it. Open shells are unrestricted, and so is a singlet saddle, pair's complex or molecule with a partly filled d shell, where ωB97X-D3(BJ) finds that lower. Those states were tested for stability only in that functional, from which the others start. The d⁰ molecules of Cr, Ru and Os were tested too, unless a doubt says otherwise, but are taken as open shells only where all four functionals prefer that by 8 kJ/mol or more, since exact exchange favours it. Other singlet molecules are restricted and untested. r²SCAN has no exact exchange, and usually puts barriers too low. Spin–orbit coupling is left out, but for the levels of free O, OH and halogen atoms, which are from separate first-order PBE0 runs in our DFT code.", "thermal_terms": "Ideal gases at 1 bar, of rigid rotors with unscaled harmonic vibrations, each in one conformer. The entropy of modes under about 100 cm⁻¹ is damped by Grimme's formula. All the methods share these terms.", "rates": "Transition-state theory from the free reactants over each saddle, with Eckart's tunnelling. That is in series with their meeting, as hard spheres 5 Å across, and with the products' parting, by detailed balance with such a meeting (or for a single product, with its falling apart at kT/h). They're forward rates, in the limit of high pressure, with any complex in a steady state. An error of 10 kJ/mol changes one eightfold at 300 °C. The shared entropies' error can be tenfold too, and isn't in the spread."}, "known_errors": ["Against measurements on small molecules, ωB97M-V missed three of our five marks. Its reaction enthalpies are off by 7 kJ/mol on average (8%) in 27 cases with no transition metal, which passed, and by 20 (24%) in 14 with one, which missed. Its 16 rates of abstraction are off threefold on average, which passed. Its 12 other rates are off twentyfold, and their changes between like cases by 106%, which missed. The worst are its only two of transition metals: Ti(NMe2)4 with NH3 is ten million times too slow, for no known reason, and Fe(CO)4 with H2, which changes spin, 20,000 times too fast. Its 20 activation energies are off by 7 kJ/mol (42%), which missed. In that order CCSD(T), which lacks that Ti case, is off by 6%, 16%, elevenfold, eightfold and 21%. Four more cases have no calculated rate. Nearly all the rates are of silanes and germanes, and none is of Mo, W, Ru, Rh or Ir, nor of an exchange between centres, a silylation, an addition to an oxo or a transfer of O.", "In 47 random cases with a rate, most of them small, a separate search from other random starts gave one over ten times higher in 1 (2%), by 300,000 times, and over ten times lower in 2.", "DFT refines only the potential's lowest saddle for a stage, unless that fails. "], "molecules": {"PtCl2(CO)2": {"spin": "singlet", "reacting_bonds": ["Pt–Cl 2.28 Å, order 0.81"], "charges_e": ["Pt +0.33"], "dipole_D": 5.68, "symmetry_number": 2}, "Al(N(CH3)2)3": {"spin": "singlet", "reacting_bonds": ["Al–N 1.78 Å, order 1.11"], "charges_e": ["Al +0.58"], "dipole_D": 0.0, "symmetry_number": 6}, "Pt(N(CH3)2)Cl(CO)2": {"spin": "singlet", "reacting_bonds": ["Pt–N 2.02 Å, order 0.70"], "charges_e": ["Pt +0.35"], "dipole_D": 3.55, "symmetry_number": 1}, "Al(N(CH3)2)2Cl": {"spin": "singlet", "reacting_bonds": ["Al–Cl 2.10 Å, order 1.13"], "charges_e": ["Al +0.57"], "dipole_D": 2.26, "symmetry_number": 2}}, "reaction_enthalpy_at_298_K_kJ_mol": {"ωB97M-V": 0.6, "PW6B95-D3(BJ)": 2.3, "PBE0-D3(BJ)": -0.4, "r²SCAN-D4": -3.4, "range": "5.7 kJ/mol, of values near zero", "signs": "differ"}, "of_which_zero_point_kJ_mol": 0.1, "reaction_entropy_at_298_K_J_mol_K": 14.0, "ωB97M-V_reaction_free_energy_at_1_bar_kJ_mol": {"100 °C": -4.5, "200 °C": -5.7, "300 °C": -6.9, "400 °C": -8.1}, "paths": [{"whole_spin": "singlet", "tries": 88, "path": "The lowest found. A lower one may exist.", "stages": [{"no_saddle_in_DFT": "On the potential the free reactants can fall together into the products' complex with no barrier. ωB97X-D3(BJ) single points at 22 places on that approach, from +15 to -167 kJ/mol over those molecules in their lowest spins, rise by 6 kJ/mol, so there may be a barrier of up to about that, but a search from their top found no saddle of this reaction."}], "lowest_complexes_found": [{"what": "the products' complex", "enthalpy_over_the_free_reactants_at_298_K_kJ_mol": {"ωB97M-V": -155.2, "PW6B95-D3(BJ)": -150.5, "PBE0-D3(BJ)": -154.6, "r²SCAN-D4": -159.9, "range": "9.4 kJ/mol, 6% of their mean size", "signs": "agree"}, "entropy_at_298_K_J_mol_K": -198.6, "parting": ["Pt–Cl 3.98 Å, order 0.00", "Al–N 4.14 Å, order 0.00"], "forming": ["Pt–N 2.01 Å, order 0.70", "Al–Cl 2.15 Å, order 1.05"], "other_bonds_between_the_two": ["Pt–N 2.10 Å, order 0.49", "Cl–Al 2.15 Å, order 1.01"], "charge_on_the_first_reactants_atoms_e": 0.12}]}], "rates": {"no_saddle": "The methods enter only by the reaction's free energy, so their agreement says nothing of the rate's error.", "°C": [100, 200, 300, 400], "log10_rate_constant_cm3_per_molecule_and_s": {"ωB97M-V": [-9.8, -9.7, -9.7, -9.6], "PW6B95-D3(BJ)": [-9.8, -9.7, -9.7, -9.7], "PBE0-D3(BJ)": [-9.7, -9.7, -9.7, -9.6], "r²SCAN-D4": [-9.7, -9.7, -9.6, -9.6], "range": [0.1, 0.0, 0.1, 0.1]}, "ωB97M-V_log10_chance_per_collision": [-0.1, -0.1, -0.1, -0.1], "ωB97M-V_limited_at_300_°C_by": "the reactants' meeting, so this is only a ceiling, and the need to line up can make the real rate far lower"}, "doubts": ["Some of these results are doubtful; see the notes after them."], "notes_on_the_results": {"doubts": ["A stage of the singlet path has no saddle in DFT, and its rate takes that stage to be no bottleneck.", "At 100 °C and 1 bar a complex's free energy in ωB97M-V is 76 kJ/mol under both the free reactants' and the products'. So once collisions have cooled it the pair can be held there, and the products may come far more slowly than this rate, which counts only free reactants."]}, "run_times": ["search over shapes, conformers and spins, with the learned potential OrbMol-v2, 3 runs (7 to 20 atoms): 25 to 67 s each on 4 vCPUs (AMD EPYC, Intel Xeon).", "ωB97X-D3(BJ) relaxations and vibrations, and single points in four functionals, in PySCF, 2 runs (7 to 28 atoms): 1,302 to 2,332 s each on 16 vCPUs (AMD EPYC).", "search over shapes, conformers and spins, with the learned potential OrbMol-v2 (28 atoms): 123 s on 16 vCPUs (AMD EPYC).", "ωB97X-D3(BJ) relaxations and vibrations, and single points in four functionals, in PySCF, 2 runs (15 to 20 atoms): 1,005 to 3,401 s each on 8 vCPUs (AMD EPYC).", "search for a reaction's path, with the learned potential OrbMol-v2 (35 atoms): 1,886 s on 16 vCPUs (AMD EPYC).", "ωB97X-D3(BJ) single points along a path, and a saddle search from its top, in PySCF (35 atoms): 14,583 s on 32 vCPUs (AMD EPYC).", "ωB97X-D3(BJ) relaxation of a complex, its vibrations, and single points in four functionals, in PySCF (35 atoms): 9,819 s on 32 vCPUs (AMD EPYC).", "ωB97X-D3(BJ) relaxation of a complex, in PySCF (35 atoms): 6,561 s on 32 vCPUs (AMD EPYC)."]}